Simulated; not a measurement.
{"formula": "Ca4AlSn3", "space_group": "Pmm2", "property": "plasma frequency and Fermi velocity", "method": {"name": "r²SCAN", "program": "The DFT code and BoltzTraP2 26.3.1", "known_error": "In our tests on 28 metals, its plasma frequencies missed the measured ones by 13% in the median and were mostly too high, most of all in the magnets Fe and FeSn, at 1.7 and 2.6 times the measured."}, "notes": ["BoltzTraP2 interpolated the bands from 392 irreducible k-points. The sums over the Fermi surface are at 300 K, without spin–orbit coupling. The plasma frequency is Drude's, unscreened. All electrons are taken to have one mean free path λ, which isn't calculated. Correlations that make electrons heavier are left out."], "values": {"plasma_frequency_eV": 2.32, "rms_fermi_velocity_1e5_m_per_s": 4.98, "resistivity_times_mean_free_path_1e-16_ohm_m2": 48.3, "lowest_plasma_frequency_eV": 0.92, "highest_plasma_frequency_eV": 3.44, "resistivity_times_mean_free_path_along_best_axis_1e-16_ohm_m2": 23.8, "resistivity_times_mean_free_path_along_worst_axis_1e-16_ohm_m2": 200}, "structure": {"cell": {"a": 4.39, "b": 4.761, "c": 11.439}, "sites": [["Ca", "1a", 0, 0, 0], ["Ca", "1b", 0, 0.5, 0.4942], ["Ca", "1c", 0.5, 0, 0.7245], ["Ca", "1d", 0.5, 0.5, 0.2276], ["Al", "1a", 0, 0, 0.2868], ["Sn", "1b", 0, 0.5, 0.7783], ["Sn", "1c", 0.5, 0, 0.4372], ["Sn", "1d", 0.5, 0.5, 0.944]], "relaxed_in": "r²SCAN", "starting_structure": "a guess, made by putting other elements into a known structure and scaling its cell"}, "ground_state": {"method": "r²SCAN", "program": "dft", "energy_above_hull_meV_per_atom": 23, "magnetic_order": "none"}, "notes_on_the_results": {"notes": ["The plasma frequency is 3.44 eV along b, 1.88 along a and 0.92 along c, with a root mean square of 2.32. On their own k-mesh, these sums have 0.25 states per eV and atom at the Fermi level.", "The resistivity times λ is 23.8 × 10⁻¹⁶ Ω m² along b, 66.3 along a and 200 along c, with a harmonic mean of 48.3."]}, "run_times": {"this_property": ["r²SCAN single point with band energies (8 atoms, 192 k-points, bands at 64 k-points): 50 s on 4 vCPUs (Intel Xeon).", "r²SCAN single point with band energies, 4 runs (8 atoms, 192 k-points): from 23 s (bands at 168 k-points) to 32 s (bands at 320 k-points) on 16 vCPUs (Intel Xeon), summing to 1.8 min.", "BoltzTraP2, band interpolation and Boltzmann transport, 3 runs (8 atoms, 5 bands): from 2 s (168 irreducible k-points) to 3 s (392 irreducible k-points) on 4 vCPUs (Intel Xeon), summing to 8 s.", "Together these used 33 vCPU-minutes."]}}